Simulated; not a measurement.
{"film": "amorphous InGaZnO₄ of low density (5.53 g/cm³)", "defect": "one H in an oxygen vacancy", "series": "Single H atoms in oxygen vacancies in amorphous InGaZnO₄ of low density (5.53 g/cm³), from site to site", "method": "Plane-wave PAW DFT in our DFT code, at the one k-point (¼, ¼, ¼) and at the film's own fixed lattice. r²SCAN found the structures, with the middle of a smooth cutoff at 330 eV in the searches and then at 540 eV. HSE06, DD-PBE0 and HISS are single points at those structures, at 510 eV. DD-PBE0 has 1/ε∞ = 0.292 of exact exchange, by the film's calculated ε∞, and HISS is a double range-separated hybrid. An even number of electrons was relaxed without spin, and then tested for a lower magnetic state in r²SCAN, but in the hybrids only at saddles with a narrow gap. \"HSE06, relaxed\" is no single point, but has each structure converged again in HSE06. At each charge DFT relaxed starting structures about the site, and for a full shell that stayed there a learned potential proposed more. The lowest form at the site was taken, which needn't be the lowest in the cell. Where hops were searched, it then settled, step by step, into any lower minimum that it reaches with its electrons kept, either over less than 0.2 eV or, if that minimum is no hop away, by a way no higher than its lowest hop. Values are for the settled form unless they say otherwise. Only forms with the H on metal were searched, and a hydroxyl beside trapped electrons may lie lower. Further electrons count as the defect's if a metal within 4.2 Å of the H has a good share of them, so their trap may be a new bond beside it. Some starts at −1 moved metals or an O by 1 to 3 Å to make room for one, and how fast such a form arises is unknown. The learned potential followed up only the first round of those starts, and only where that gave a new or lower form. A hop moves an O or H by over 1.5 Å to another site, or changes what an H is bonded to. It keeps any trapped electrons at every minimum and saddle on its way, and in r²SCAN has a barrier back of at least 0.15 eV. Its barrier is r²SCAN's highest saddle over the start, with no zero-point energy or correction for images. Where it has several, those within 0.1 eV of that one were tested too, and some lower ones, as where its prefactor is large. Its rate adds the waiting time over any of them that lengthens the wait by a quarter or more in some method. An untested one may still be the slowest. A rate is along that one way, and counts no time in any minimum but the start. A hop's end may fall further. A single hop may be undone, so these aren't the activation energies of diffusion. Climbing-image nudged elastic bands (NEBs) ran towards the likeliest neighbouring minima. A saddle was sought at each hump, and any that converged was relaxed down both sides, until saddles, or NEBs with no hump, joined the two ends, or a few rounds had run. The lowest hops found are given, with each sort of end in turn. Rates are from harmonic transition-state theory with quantum modes and no thermal expansion, times Skodje and Truhlar's tunnelling factor for a parabolic barrier. A prefactor is one saddle's rate divided by exp(−barrier/kT), so it includes the zero-point energy, which the barrier leaves out. Every method's rate has r²SCAN's prefactor, in which any other mode within 15 cm⁻¹ of zero counts as 15. The modes are the whole cell's, at the lower cutoff. Structures and charges are r²SCAN's. In, Ga and Zn count as bonded to O within 2.65, 2.35 and 2.5 Å, and to H within 2.45, 2.2 and 2.25. A bond to O is broken or made if it passes that by 0.15 Å on both sides. Coordinates are in Å from the O, the vacant site, the H or the middle of two H.", "film's_making": "The film is modelled by 8 cubic, periodic and stoichiometric cells of 168 atoms, with no surface and no hydrogen of their own. A learned potential cooled each from a melt, at 10 K/ps from 1,900 to 700 K, in a swollen box that it then released, which left it less dense, with wider voids. r²SCAN relaxed the cells to zero pressure, though a cube keeps a shear stress of about 1 GPa, and aged them: it put a vacancy (neutral, and +2) or a proton at each O, or a hydride beside each metal atom, relaxed, undid that and relaxed again, and kept any form that was over 0.04 eV lower with no O–O or metal–metal bond. A wider search can still find lower ones. A sputtered or ALD film isn't made so, and its structure may differ.", "known_errors": "At 34 sites r²SCAN's search was repeated with twice the effort and another seed. Of their 50 lowest barriers, 37 stayed within 0.05 eV. The rest moved by a median of 24%, and three several-fold, mostly as the defect began in another form. At the full cutoff and with opposite finite differences, 12 hops' r²SCAN prefactors moved by 0.08 of a decade (root mean square; 20%), but the harmonic approximation itself wasn't tested. Converged again in cells eight times as large, in r²SCAN at the lower cutoff, 61 barriers moved by 0.10 eV (root mean square; 12% of their mean), and most where the defect rearranges the film widely. Nine more had saddles whose filled level lay over r²SCAN's conduction edge or within 0.3 eV of it, and at least four of those ionised. Even with their electrons kept at the defect, the nine fell by 25% on average (17% in HSE06 at those structures), and two by over 75%. At the same structures, 31 r²SCAN barriers differed in VASP by 0.05 eV (root mean square; 6%). Against the RPA at the same structures, 36 barriers of defects with H were on average 12% lower in r²SCAN, and 7 to 8% in HSE06 and DD-PBE0, while HISS's scattered by 12%. For 24 of bare vacancies, the root mean square difference was 5% in HSE06 and DD-PBE0, 10% in r²SCAN and 14% in HISS.", "lab_check": "We found no measured barrier or rate that is known to be this defect's, so these values are unchecked. Models of films' anneals and transistors' drift that were built on like calculations have missed their tests against measurements.", "cell": {"atoms": "In24 Ga24 Zn24 O96", "side_Å": 12.94, "film's_density_g/cm³": 5.53}, "site": "cell 2, site 166 (In3Ga), an O that was chosen at random, apart from its cell's others", "charges": [{"charge": "+1", "start": {"vacant_O_site_in_the_perfect_film": {"its_metals_(and_how_many_O_each_has)": "Ga at 1.87 Å (4 O), In at 2.11 Å (5 O), In at 2.24 Å (6 O), In at 2.42 Å (5 O)", "Bader_charge_e": -1.32, "electron's_potential_energy_over_the_mean_at_O_eV": -0.03}, "hydrogen_is": "H on metal", "hydrogen": [{"nearest_O_Å": 2.769, "its_metals": "Ga at 1.65 Å (3 O), In at 2.07 Å (5 O)", "Bader_charge_e": -0.49}]}, "search": "62 relaxations at neighbouring places, 27 NEBs and 34 saddles", "hops": [{"hop": "from H on metal to a hydroxyl", "saddles_on_the_way": 1, "H_moves_Å": [1.48], "film's_change": {"furthest_move": "Zn by 0.77 Å", "move_over_0.5_Å": "3 Zn and 1 In", "bonds_broken": "1 In–O and 3 Zn–O", "bonds_made": "3 Zn–O"}, "saddle": {"its_unstable_mode_moves_most": "H", "hydrogen": [{"nearest_O_Å": 1.402, "next_O_Å": 2.58, "between_those_O_Å": 2.97, "nearest_O's_metals": "In at 2.09 Å (4 O), In at 2.18 Å (5 O), In at 2.29 Å (6 O)", "its_metals": "Ga at 1.92 Å (3 O), In at 2.20 Å (4 O), In at 2.42 Å (5 O)", "Bader_charge_e": -0.05}], "atoms_within_3.5_Å_of_the_moving_H_xyz": "H 0.00 0.00 0.00; O 1.19 0.72 0.21; Ga -1.04 -0.58 -1.50; In -1.51 -0.97 1.26; In -0.13 1.93 1.46; In 2.27 -1.04 -0.07; O -0.07 0.69 -2.48; O -0.60 2.71 -0.41; O 1.09 -2.59 0.65; O -0.92 0.45 2.72; In 1.19 2.35 -1.40; O -0.88 -2.36 -1.91; O 2.02 -1.45 -2.04; O -2.76 0.08 -1.72", "imaginary_wavenumber_cm⁻¹": 1232}, "end": {"hydrogen_is": "a hydroxyl", "hydrogen": [{"nearest_O_Å": 0.989, "next_O_Å": 2.36, "between_those_O_Å": 2.98, "nearest_O's_metals": "In at 2.16 Å (4 O), In at 2.31 Å (5 O), In at 2.40 Å (6 O)", "Bader_charge_e": 0.5}], "trapped_electrons": {"of_the_highest_filled_level": "In with 4 O has 16% (and gains 0.57 e), Ga with 3 O has 14% (and gains 0.53 e)", "closest_of_those_metals": "In–Ga at 2.69 Å, against 3.23 in the perfect film"}}, "end_over_the_start_eV": {"r²SCAN": 0.55, "HSE06": 0.44, "DD-PBE0": 0.48, "HISS": 0.64, "HSE06, relaxed": 0.43}, "barrier_eV": {"r²SCAN": 1.09, "HSE06": 1.08, "DD-PBE0": 1.13, "HISS": 1.29, "HSE06, relaxed": 1.08}, "barrier's_range_across_methods": {"eV": 0.21, "percent_of_their_mean": 18}, "zero-point_change_eV": -0.07, "rates": {"100 °C": {"prefactor_THz": 130.0, "log10_of_the_rate_per_second": {"r²SCAN": -0.6, "HSE06": -0.4, "DD-PBE0": -1.1, "HISS": -3.3, "HSE06, relaxed": -0.4}, "range_in_decades": 2.8, "H's_rate_over_D's": 3.5}, "250 °C": {"prefactor_THz": 49.0, "log10_of_the_rate_per_second": {"r²SCAN": 3.2, "HSE06": 3.3, "DD-PBE0": 2.8, "HISS": 1.3, "HSE06, relaxed": 3.3}, "range_in_decades": 2.0, "H's_rate_over_D's": 2.1}, "400 °C": {"prefactor_THz": 34.0, "log10_of_the_rate_per_second": {"r²SCAN": 5.4, "HSE06": 5.5, "DD-PBE0": 5.1, "HISS": 3.9, "HSE06, relaxed": 5.5}, "range_in_decades": 1.6, "H's_rate_over_D's": 1.8}}}, {"hop": "from H on metal to a hydroxyl", "saddles_on_the_way": 2, "H_moves_Å": [2.02], "film's_change": {"furthest_move": "Zn by 0.70 Å", "move_over_0.5_Å": "2 Zn and 1 In", "bonds_broken": "1 In–O, 1 Ga–O and 2 Zn–O", "bonds_made": "2 Zn–O"}, "saddle": {"its_unstable_mode_moves_most": "H", "hydrogen": [{"nearest_O_Å": 1.45, "its_metals": "Ga at 2.00 Å (3 O), In at 2.04 Å (4 O)", "Bader_charge_e": -0.08}], "atoms_within_3.5_Å_of_the_moving_H_xyz": "H 0.00 0.00 0.00; O 1.05 -0.94 0.37; Ga -0.95 0.68 -1.62; In -1.64 0.32 1.18; Zn 0.87 -1.80 -1.43; In 2.44 0.58 -0.29; O -0.80 -1.05 -2.20; O -0.94 -1.27 2.48; O -2.67 -1.23 0.16; O 1.70 2.43 0.09; Ga 0.70 -2.13 2.03; O 2.09 -0.24 -2.18; O -0.87 1.76 2.50; O 0.04 1.93 -2.62; In -0.01 3.13 1.16; O -0.15 -3.35 0.81; O -2.65 1.39 -1.79", "imaginary_wavenumber_cm⁻¹": 1271}, "end": {"hydrogen_is": "a hydroxyl", "hydrogen": [{"nearest_O_Å": 0.97, "next_O_Å": 2.66, "between_those_O_Å": 3.26, "nearest_O's_metals": "Zn at 2.01 Å (4 O), In at 2.24 Å (5 O)", "Bader_charge_e": 0.51}], "trapped_electrons": {"of_the_highest_filled_level": "In with 4 O has 16% (and gains 0.63 e), Ga with 3 O has 16% (and gains 0.50 e)", "closest_of_those_metals": "In–Ga at 2.73 Å, against 3.23 in the perfect film"}}, "end_over_the_start_eV": {"r²SCAN": 0.19, "HSE06": 0.13, "DD-PBE0": 0.17, "HISS": 0.33, "HSE06, relaxed": 0.14}, "barrier_eV": {"r²SCAN": 1.17, "HSE06": 1.17, "DD-PBE0": 1.22, "HISS": 1.39, "HSE06, relaxed": 1.18}, "barrier's_range_across_methods": {"eV": 0.22, "percent_of_their_mean": 18}, "zero-point_change_eV": -0.06, "rates": {"100 °C": {"prefactor_THz": 110.0, "log10_of_the_rate_per_second": {"r²SCAN": -1.8, "HSE06": -1.8, "DD-PBE0": -2.5, "HISS": -4.7, "HSE06, relaxed": -1.9}, "range_in_decades": 2.9, "H's_rate_over_D's": 3.9}, "250 °C": {"prefactor_THz": 40.0, "log10_of_the_rate_per_second": {"r²SCAN": 2.3, "HSE06": 2.3, "DD-PBE0": 1.8, "HISS": 0.2, "HSE06, relaxed": 2.2}, "range_in_decades": 2.1, "H's_rate_over_D's": 2.2}, "400 °C": {"prefactor_THz": 27.0, "log10_of_the_rate_per_second": {"r²SCAN": 4.7, "HSE06": 4.6, "DD-PBE0": 4.3, "HISS": 3.0, "HSE06, relaxed": 4.6}, "range_in_decades": 1.6, "H's_rate_over_D's": 1.8}}}, {"hop": "H moves among the metals", "saddles_on_the_way": 1, "H_moves_Å": [4.0], "film's_change": {"furthest_move": "Ga by 0.82 Å", "move_over_0.5_Å": "1 Ga and 1 Zn", "bonds_broken": "1 Zn–O", "bonds_made": "1 Ga–O and 1 Zn–O"}, "saddle": {"its_unstable_mode_moves_most": "H", "hydrogen": [{"nearest_O_Å": 2.596, "its_metals": "In at 1.80 Å (4 O)", "Bader_charge_e": -0.4}], "atoms_within_3.5_Å_of_the_moving_H_xyz": "H 0.00 0.00 0.00; In 0.63 -0.23 -1.68; O 0.30 1.98 -1.65; O -0.14 -2.27 -1.26; O -2.35 1.10 0.72; Ga 1.06 -0.79 2.38; O 0.55 1.04 2.46; O 0.85 -2.30 1.28; In -1.47 2.51 -0.56; Zn -1.33 1.15 2.41; O 2.35 1.95 0.49; Ga -0.76 -2.98 0.36; O 2.67 -0.81 -1.39; Zn 2.52 -1.86 0.23; O -2.39 -2.10 0.85; In -3.36 -0.43 -0.14; Ga 1.16 2.81 1.61", "imaginary_wavenumber_cm⁻¹": 92}, "end": {"hydrogen_is": "H on metal", "hydrogen": [{"nearest_O_Å": 2.462, "its_metals": "Ga at 1.63 Å (4 O), Zn at 1.85 Å (4 O)", "Bader_charge_e": -0.46}]}, "end_over_the_start_eV": {"r²SCAN": 1.0, "HSE06": 1.05, "DD-PBE0": 1.07, "HISS": 1.17, "HSE06, relaxed": 1.04}, "barrier_eV": {"r²SCAN": 1.67, "HSE06": 1.79, "DD-PBE0": 1.85, "HISS": 2.07, "HSE06, relaxed": 1.79}, "barrier's_range_across_methods": {"eV": 0.4, "percent_of_their_mean": 22}, "zero-point_change_eV": -0.07, "rates": {"100 °C": {"prefactor_THz": 110.0, "log10_of_the_rate_per_second": {"r²SCAN": -8.5, "HSE06": -10.1, "DD-PBE0": -11.0, "HISS": -13.9, "HSE06, relaxed": -10.2}, "range_in_decades": 5.3, "H's_rate_over_D's": 1.3}, "250 °C": {"prefactor_THz": 81.0, "log10_of_the_rate_per_second": {"r²SCAN": -2.2, "HSE06": -3.3, "DD-PBE0": -3.9, "HISS": -6.0, "HSE06, relaxed": -3.4}, "range_in_decades": 3.8, "H's_rate_over_D's": 1.2}, "400 °C": {"prefactor_THz": 71.0, "log10_of_the_rate_per_second": {"r²SCAN": 1.3, "HSE06": 0.4, "DD-PBE0": 0.0, "HISS": -1.6, "HSE06, relaxed": 0.4}, "range_in_decades": 3.0, "H's_rate_over_D's": 1.2}}}]}], "note_on_the_runs": "A run of rough relaxations has up to four, with the time of all and the steps of the longest.", "run_times": ["rough r²SCAN relaxations of a search, in our DFT code, 18 runs (168 atoms): 249 to 594 s each on 8 vCPUs (AMD EPYC).", "rough r²SCAN bands, with their saddles and descents, in our DFT code, 27 runs (168 atoms): 92 to 2,236 s each on 8 vCPUs (AMD EPYC).", "r²SCAN saddle search and single point, in our DFT code, 3 runs (168 atoms): 268 to 343 s each on 8 vCPUs (AMD EPYC).", "single points in HSE06, DD-PBE0, HISS, with the search for lower states, in our DFT code, 6 runs (168 atoms): 37 to 42 s each on one H200.", "HSE06 saddle search and single point, in our DFT code, 3 runs (168 atoms): 26 to 31 s each on one H200.", "r²SCAN relaxation and single point, in our DFT code, 3 runs (168 atoms): 206 to 248 s each on 8 vCPUs (AMD EPYC, Intel Xeon).", "HSE06 relaxation and single point, in our DFT code, 3 runs (168 atoms): 22 to 30 s each on one H200.", "the whole cell's rough r²SCAN force constants, by finite differences, in our DFT code, 4 runs (168 atoms): 164 to 236 s each on one H200."]}